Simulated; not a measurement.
{"material": "amorphous Si₅₈Y₃₅Al₇ oxynitride with 30% N", "family": "silicate, aluminate and oxynitride glasses", "design": {"Al": 7, "Mg": 0, "Sr": 0, "La": 0, "Y": 35, "Sc": 0, "Ta": 0, "Ti": 0, "nitrogen": 30}, "nominal_atomic_percent": {"Si": 22.69, "Y": 13.69, "Al": 2.74, "O": 42.62, "N": 18.27}, "method": "One small cell of this glass, which a learned potential quenched from the melt. r²SCAN in the DFT code relaxed the atoms without spin, in a cell whose volume the potential had set, and HSE06 was run on the result. A gap lies between a cell's highest filled and lowest empty levels at Γ, so tail and defect states count. The formation energy is from the elements' crystals and O₂ and N₂ molecules, with no correction. The quench is many orders of magnitude faster than any real melt's, and the glass has no hydrogen or pores, so a deposited film may be denser or lighter. This composition may crystallise, unmix or lose nitrogen when it is really melted.", "check_against_measurements": "None of these values has been checked against measurements.", "atoms_in_the_cell": {"Al": 2, "N": 15, "O": 35, "Si": 19, "Y": 11}, "shows_crystalline_order": false, "formation_energy_ev_per_atom": -2.6, "r2scan_gap_ev": 3.626, "hse06_gap_ev": 4.509, "relaxation": {"converged": true, "steps": 20, "energy_change_ev": -0.251, "largest_force_left_ev_per_angstrom": 0.013}, "structure_from_the_learned_potential": {"cubic_cell_side_angstrom": 10.194, "positions_angstrom": {"Al": [[9.992, 0.846, 0.292], [0.547, 8.3, 1.613]], "N": [[2.02, 8.381, 2.928], [9.753, 8.172, 10.047], [5.256, 2.397, 2.681], [2.763, 1.259, 7.488], [0.609, 5.093, 3.671], [0.985, 4.498, 6.575], [7.709, 2.329, 3.781], [3.463, 4.68, 3.169], [8.775, 0.666, 9.112], [6.967, 9.104, 0.413], [5.838, 5.04, 2.385], [8.475, 0.399, 6.229], [6.578, 5.682, 7.244], [2.159, 9.089, 9.133], [1.381, 1.603, 9.907]], "O": [[6.901, 4.042, 9.495], [1.65, 3.798, 1.511], [6.716, 1.587, 0.448], [9.454, 7.526, 2.857], [4.104, 9.088, 6.496], [7.473, 9.804, 3.968], [8.667, 5.329, 1.916], [1.176, 6.606, 8.467], [4.136, 3.848, 0.516], [3.939, 0.682, 9.84], [0.008, 8.935, 7.483], [1.738, 9.487, 5.554], [0.305, 10.071, 1.645], [3.357, 1.075, 4.962], [1.058, 4.267, 9.348], [9.573, 2.634, 0.82], [6.443, 6.201, 4.501], [7.793, 7.812, 5.8], [4.18, 5.891, 5.781], [6.104, 0.461, 8.366], [4.4, 7.145, 3.536], [9.906, 0.569, 4.116], [0.966, 6.422, 1.315], [3.849, 7.397, 0.907], [0.743, 6.931, 5.511], [4.218, 6.531, 8.474], [5.855, 1.419, 5.395], [5.34, 3.924, 4.884], [7.407, 6.611, 9.791], [7.806, 8.688, 8.146], [8.774, 5.419, 5.456], [4.417, 9.477, 2.369], [4.286, 4.033, 7.659], [1.732, 2.739, 4.002], [9.058, 5.235, 8.286]], "Si": [[7.479, 5.319, 8.707], [0.469, 5.131, 8.054], [2.998, 0.136, 6.241], [4.82, 5.549, 7.302], [8.904, 9.945, 7.692], [4.619, 3.87, 2.094], [1.877, 4.069, 3.131], [4.962, 5.416, 4.028], [3.593, 8.088, 2.383], [0.22, 5.381, 5.338], [6.028, 2.556, 4.252], [0.872, 3.067, 0.275], [8.089, 8.12, 9.699], [10.047, 5.996, 2.439], [7.412, 6.247, 5.82], [7.162, 0.373, 9.629], [0.752, 8.211, 8.804], [2.467, 0.62, 9.076], [8.381, 0.954, 4.562]], "Y": [[7.039, 6.828, 2.323], [6.178, 0.372, 2.304], [7.573, 3.43, 1.614], [5.079, 2.515, 9.138], [4.439, 8.68, 9.348], [2.797, 7.568, 5.151], [2.785, 5.641, 0.071], [1.756, 0.533, 3.423], [6.345, 9.681, 6.177], [2.956, 3.089, 5.997], [9.691, 8.692, 5.029]]}}, "structure_relaxed_by_dft": {"cubic_cell_side_angstrom": 10.194, "positions_angstrom": {"Al": [[9.972, 0.899, 0.301], [0.648, 8.422, 1.599]], "N": [[2.271, 8.644, 2.751], [9.787, 8.198, 10.045], [5.237, 2.318, 2.658], [2.807, 1.217, 7.539], [0.607, 5.164, 3.655], [0.921, 4.522, 6.546], [7.677, 2.327, 3.755], [3.45, 4.495, 3.19], [8.784, 0.702, 9.125], [7.048, 9.143, 0.418], [5.783, 5.005, 2.363], [8.436, 0.444, 6.256], [6.536, 5.695, 7.224], [2.171, 9.088, 9.175], [1.382, 1.621, 9.928]], "O": [[6.87, 4.092, 9.493], [1.599, 3.84, 1.502], [6.743, 1.62, 0.448], [9.635, 7.658, 2.882], [4.097, 9.078, 6.514], [7.611, 9.823, 3.988], [8.655, 5.489, 1.923], [1.167, 6.642, 8.407], [4.094, 3.789, 0.505], [3.94, 0.624, 9.925], [0.056, 9.037, 7.497], [1.756, 9.477, 5.523], [0.237, 10.152, 1.674], [3.29, 1.131, 5.001], [1.067, 4.299, 9.312], [9.562, 2.691, 0.784], [6.317, 6.232, 4.488], [7.771, 7.782, 5.758], [4.086, 5.778, 5.816], [6.086, 0.426, 8.399], [4.068, 6.851, 3.595], [9.942, 0.657, 4.212], [1.055, 6.507, 1.336], [3.972, 7.35, 0.883], [0.616, 6.958, 5.52], [4.177, 6.474, 8.465], [5.805, 1.303, 5.29], [5.359, 3.872, 4.889], [7.369, 6.662, 9.765], [7.85, 8.698, 8.126], [8.683, 5.36, 5.395], [5.178, 8.786, 2.602], [4.301, 3.956, 7.668], [1.617, 2.776, 4.038], [9.031, 5.288, 8.286]], "Si": [[7.445, 5.362, 8.695], [0.44, 5.168, 8.03], [2.994, 0.131, 6.248], [4.787, 5.483, 7.302], [8.915, 9.996, 7.704], [4.583, 3.779, 2.084], [1.82, 4.071, 3.135], [4.886, 5.334, 4.038], [3.764, 7.985, 2.404], [0.134, 5.396, 5.311], [6.003, 2.507, 4.227], [0.861, 3.104, 0.246], [8.127, 8.153, 9.684], [10.072, 6.119, 2.426], [7.35, 6.229, 5.765], [7.186, 0.397, 9.636], [0.756, 8.237, 8.796], [2.479, 0.618, 9.131], [8.409, 1.016, 4.59]], "Y": [[6.827, 6.899, 2.211], [6.334, 0.346, 2.322], [7.594, 3.506, 1.629], [5.087, 2.465, 9.142], [4.445, 8.68, 9.257], [2.709, 7.529, 5.208], [2.805, 5.647, 0.084], [1.717, 0.618, 3.448], [6.367, 9.643, 6.14], [2.882, 3.076, 6.019], [9.631, 8.746, 5.035]]}}, "run_times": ["a learned potential's quench at 7 K/ps in LAMMPS, 4 melts to a run, 4 runs (399 to 401 atoms): 5,465 to 5,911 s each on 4 vCPUs (AMD EPYC).", "a learned potential's quench of 6 small cells in LAMMPS (82 atoms): 222 s on 4 vCPUs (AMD EPYC).", "r²SCAN relaxation, 6 runs (79 to 82 atoms): 23 to 107 s each on 16 vCPUs (AMD EPYC, Intel Xeon).", "r²SCAN single point, 6 runs (79 to 82 atoms): 6 to 11 s each on 16 vCPUs (AMD EPYC).", "HSE06 single point, 6 runs (79 to 82 atoms): 14 to 26 s each on 16 vCPUs (AMD EPYC, Intel Xeon)."]}